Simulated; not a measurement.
{"series": "Selective deposition: Si(NCO)₄ [tetrakis(isocyanato)silane] on a layer of each inhibitor on bare Cu(111)", "what_changes": "the inhibitor", "about": "These values are gathered from the members' own records, and the series may have further members that aren't given here. A pair of members is compared in the methods that have both. The methods disagree on it if two put it in opposite orders, each by more than any stated margin, and it's otherwise too close to tell if one is within that margin. Signs are counted likewise. A percentage is null where the mean size is within the margin. Agreement between methods doesn't show that they're right.", "quantities": [{"quantity": "the whole precursor's adsorption energy on the full layer, in eV", "methods_and_checks": ["Plane-wave PAW DFT on slabs in the DFT code. Learned potentials proposed the structures, r²SCAN+rVV10 converged them, and any other method is a single point on those. Energies have no zero-point terms. Each member has the fastest of its searched reactions, by transition-state theory at 250 °C and 10 Pa, so the sort can change along the series. A product can fall back until its by-product leaves, or until a further step uses it up, which is assumed to take a second. An H atom that splits off an arriving molecule on a metal is assumed not to return. The layer is one packing in a small periodic cell, on an ideal slab, and a missing molecule repeats in every cell. A real layer has a range of gaps, and boundaries and dirt, and can spread aside to make room. A co-reactant can also change it, as by hydrolysing a silane's remaining ligands. So these numbers don't say whether a real film grows. No barrier in a layer has been checked against a measurement. Forty cases on layers were searched again, from another seed and with twice the effort. In r²SCAN+rVV10, 76 bound states moved by 0.06 eV on average (5% of the binding), and three were lower by 0.2 to 0.9 eV. 126 reactions' tops moved by 0.15 eV (13% of their mean distance from the gas's level): 12 were lower by 0.2 to 1.3 eV, and 14 higher by 0.2 to 1.0. So the fastest rate at 250 °C moved over a hundredfold on 17 of 75 faces. Both searches share their potentials and their rules for sites, and can miss the same path. These are calculated steps on ideal slabs, and no forecast of whether or where a film grows, even where the methods agree. A rule that we built on such steps called 22 of 50 published cases of selective deposition rightly (44%), where always saying “no selectivity” gets 25."], "members": [{"member": "BuSH [butanethiol]", "r²SCAN+rVV10": -0.41, "rev-vdW-DF2": -0.36, "optB88-vdW": -0.56}]}, {"quantity": "the energy of the fastest reaction's top on the full layer, from the reactants, in eV"}, {"quantity": "the whole precursor's adsorption energy on the layer with one molecule missing, in eV", "methods_and_checks": ["Plane-wave PAW DFT on slabs in the DFT code. Learned potentials proposed the structures, r²SCAN+rVV10 converged them, and any other method is a single point on those. Energies have no zero-point terms. Each member has the fastest of its searched reactions, by transition-state theory at 250 °C and 10 Pa, so the sort can change along the series. A product can fall back until its by-product leaves, or until a further step uses it up, which is assumed to take a second. An H atom that splits off an arriving molecule on a metal is assumed not to return. The layer is one packing in a small periodic cell, on an ideal slab, and a missing molecule repeats in every cell. A real layer has a range of gaps, and boundaries and dirt, and can spread aside to make room. A co-reactant can also change it, as by hydrolysing a silane's remaining ligands. So these numbers don't say whether a real film grows. No barrier in a layer has been checked against a measurement. Forty cases on layers were searched again, from another seed and with twice the effort. In r²SCAN+rVV10, 76 bound states moved by 0.06 eV on average (5% of the binding), and three were lower by 0.2 to 0.9 eV. 126 reactions' tops moved by 0.15 eV (13% of their mean distance from the gas's level): 12 were lower by 0.2 to 1.3 eV, and 14 higher by 0.2 to 1.0. So the fastest rate at 250 °C moved over a hundredfold on 17 of 75 faces. Both searches share their potentials and their rules for sites, and can miss the same path. These are calculated steps on ideal slabs, and no forecast of whether or where a film grows, even where the methods agree. A rule that we built on such steps called 22 of 50 published cases of selective deposition rightly (44%), where always saying “no selectivity” gets 25."], "members": [{"member": "BuSH [butanethiol]", "r²SCAN+rVV10": -0.76, "rev-vdW-DF2": -0.6, "optB88-vdW": -0.95}]}, {"quantity": "the energy of the fastest reaction's top on the layer with one molecule missing, from the reactants, in eV"}]}